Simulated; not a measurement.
{"property": "ideal shear strength", "host": "CdSe", "host_structure": "wurtzite", "load": "shear on (1 0 -1 0) along [-1 2 -1 0]", "series": ["Ideal strengths of wurtzite CdSe", "The ideal strength of wurtzite crystals in shear on (1 0 -1 0) along [-1 2 -1 0]"], "definition": "The crystal's (1 0 -1 0) planes, whose normal is z, are sheared evenly towards [-1 2 -1 0], which is x, with its atoms and the other five stresses relaxed. The ideal strength is the first peak of the true stress against the engineering strain, along a path that keeps the cell's periodicity and the symmetry that the load leaves. It is an upper bound for a crystal with no defects, and real ones usually fail far below it.", "method": "r²SCAN, PBEsol and RPBE each relaxed the crystal and followed its own path, in VASP 6.6.1 (a patched build), in a cell of 4 atoms with 1,152 k-points and Gaussian smearing of 0.1 eV. All values are from plane waves to 600 eV and the PAW datasets Cd_GW and Se_GW. Stresses were corrected for the basis's Pulay stress. An optimiser of ours relaxed whatever the load's symmetry leaves free, until what was left should change the stress by about 1% or 0.02 GPa, though a point, even the peak, can be some 6% high where the crystal is about to give way. The highest point was then nudged, within that symmetry, and relaxed again more tightly. A fall of under 2% or 0.03 GPa isn't counted as a peak. The peak is the highest calculated point, so its strain can be off by half a step, and its stress can be about 2% low. HSE06 is a single point at r²SCAN's peak, on 81 k-points. Its stress is the slope of its energy along that path, with r²SCAN's change to the finer mesh added, so it only estimates its own peak. The runs had no spin. r²SCAN's path was tested near its highest stress, and further back if it was unstable there. The test took the phonons by finite displacements (Phonopy), at the 8 wavevectors of a supercell of 32 atoms with 24 k-points, and long waves in every direction from the elastic constants under that stress. It misses instabilities at other wavevectors, and any that has healed by that strain. Wavevectors are in the conventional cell's reciprocal vectors. Gaps are those on the k-mesh. There is no spin–orbit coupling, zero-point motion or temperature.", "known_errors": "On the cases calculated so far, the main method missed its check against published measurements, most of them taken from abstracts or at second hand: a crystal's lowest limit in shear differed from the stress at an indenter's first pop-in by 38% (1.9 GPa) at the median of 22 crystals, and was the higher in 12, and the order was right in 83% of the pairs whose measurements differ by over 30%. In a sample of cases, a finer k-mesh with less smearing moved most peaks by under 1%, but several metals' by up to 7%. Where a curve pauses, the mesh can also decide whether that pause counts as the first peak, and so change the value severalfold. Single points in a second code, our DFT code, on the same structures gave most peak stresses within 2%, and all over 1 GPa within 6%. Where PBEsol's peak was estimated in the same way as HSE06's, as a test, it missed that functional's own by 1% at the median, but by over 10% in a few cases.", "peak_stress_GPa": {"r2SCAN": 2.27, "PBEsol": 2.23, "RPBE": 2.56, "HSE06": 2.76}, "agreement": "The methods span 0.53 GPa, or 22% of their mean size.", "strain_at_the_peak_percent": {"r2SCAN": 28.0, "PBEsol": 28.0, "RPBE": 31.5}, "how_the_path_ends": {"r2SCAN, PBEsol and RPBE": "The stress passes through a smooth peak."}, "earlier_instability": "In r²SCAN no tested phonon or long wave is clearly unstable at a strain of 24.5%, where the stress is 97% of its highest.", "peak_stress_over_modulus_under_this_load_r2SCAN": 0.159, "unstrained_crystal": {"space_group": "P6_3mc (186)", "conventional_cell_to_which_the_indices_refer": {"r2SCAN": {"a_ang": 4.337, "c_ang": 7.075, "gamma": 120.0}, "PBEsol": {"a_ang": 4.302, "c_ang": 7.023, "gamma": 120.0}, "RPBE": {"a_ang": 4.446, "c_ang": 7.255, "gamma": 120.0}}, "modulus_under_this_load_from_the_elastic_constants_r2SCAN_GPa": 14.3, "the_same_from_a_parabola_through_the_path's_first_three_points_r2SCAN_GPa": 14.3, "structure_r2SCAN": {"cell_ang": [[-2.169, 0.0, 3.756], [4.337, 0.0, 0.0], [0.0, 7.075, 0.0]], "atoms_ang": ["Cd 2.169 0.004 1.252", "Cd 0.000 3.541 2.504", "Se 2.169 2.663 1.252", "Se 0.000 6.201 2.504"]}}, "path_r2SCAN": {"columns": ["strain_percent", "stress_GPa", "energy_meV_per_atom", "volume_change_percent", "strain_along_z_percent", "the_Cd–Se_bond_that_stretches_most_ang", "gap_eV"], "rows": ["0.0 | 0.0 | 0.0 | 0.0 | 0.0 | 2.654 | 1.09", "1.4 | 0.2 | 0.2 | 0.0 | 0.0 | 2.654 | 1.07", "3.5 | 0.5 | 1.5 | -0.1 | 0.1 | 2.655 | 1.03", "7.0 | 0.96 | 6.1 | -0.3 | 0.4 | 2.658 | 0.96", "10.5 | 1.36 | 13.5 | -0.6 | 0.8 | 2.666 | 0.91", "14.0 | 1.69 | 23.2 | -1.2 | 1.4 | 2.675 | 0.87", "17.5 | 1.94 | 34.8 | -2.0 | 1.9 | 2.685 | 0.85", "21.0 | 2.11 | 47.6 | -2.9 | 2.5 | 2.698 | 0.85", "24.5 | 2.21 | 61.2 | -4.1 | 3.0 | 2.712 | 0.86", "28.0 | 2.27 | 75.3 | -5.3 | 3.4 | 2.725 | 0.87", "31.5 | 2.24 | 89.3 | -6.6 | 3.7 | 2.738 | 0.88", "35.0 | 2.06 | 102.5 | -7.9 | 3.9 | 2.748 | 0.88"]}, "tests_of_stability_r2SCAN": {"columns": ["strain_percent", "lowest_phonon", "stiffness_of_the_softest_long_wave_GPa"], "rows": ["24.5 | 0.76 THz at q = (0, 0.5, 0) | 3.1"]}, "path_PBEsol_strain_percent_and_stress_GPa": "0.0 0.0; 1.4 0.23; 3.5 0.5; 7.0 0.96; 10.5 1.38; 14.0 1.71; 17.5 1.96; 21.0 2.12; 24.5 2.2; 28.0 2.23; 31.5 2.16", "path_RPBE_strain_percent_and_stress_GPa": "0.0 0.0; 1.4 0.2; 3.5 0.49; 7.0 0.95; 10.5 1.38; 14.0 1.74; 17.5 2.04; 21.0 2.26; 24.5 2.42; 28.0 2.52; 31.5 2.56; 35.0 2.54; 38.5 2.38", "at_the_highest_stress_r2SCAN": {"space_group": "P2_1 (4)", "stresses_xx_yy_zz_yz_xz_xy_GPa_tension_positive": [-0.01, -0.02, 0.0, 0.0, 2.27, 0.0], "bonds_in_the_cell_with_their_lengths_unstrained_and_here_ang": ["4 Cd–Se: 2.65 to 2.72", "2 Cd–Se: 2.65 to 2.64", "2 Cd–Se: 2.66 to 2.64"], "structure": {"cell_ang": [[-0.995, 0.0, 3.883], [4.093, 0.0, 0.0], [0.0, 6.869, 0.0]], "atoms_ang": ["Cd 2.319 0.009 1.377", "Cd 0.779 3.444 2.506", "Se 2.769 2.580 1.008", "Se 0.329 6.014 2.875"]}}, "gaps_there_on_HSE06's_mesh_eV": {"HSE06": 1.25, "r2SCAN": 0.87}, "run_times": ["r²SCAN relaxation of the crystal, in VASP (4 atoms): 468 s on 16 vCPUs (AMD EPYC).", "r²SCAN relaxations along the path, in VASP, 2 runs (4 atoms): 1,383 to 1,504 s each on 16 vCPUs (AMD EPYC).", "HSE06 single point at the peak, in VASP (4 atoms): 507 s on 32 vCPUs (AMD EPYC).", "r²SCAN single point at the peak, in VASP (4 atoms): 31 s on 16 vCPUs (AMD EPYC).", "r²SCAN phonons and stiffness of the unstrained crystal, in VASP (32 atoms): 1,950 s on 32 vCPUs (Intel Xeon).", "r²SCAN phonons and stiffness of the strained crystal, in VASP (32 atoms): 3,654 s on 32 vCPUs (AMD EPYC).", "PBEsol relaxation of the crystal, in VASP (4 atoms): 49 s on 16 vCPUs (AMD EPYC).", "PBEsol relaxations along the path, in VASP (4 atoms): 1,104 s on 16 vCPUs (AMD EPYC).", "RPBE relaxation of the crystal, in VASP (4 atoms): 102 s on 16 vCPUs (Intel Xeon).", "RPBE relaxations along the path, in VASP (4 atoms): 1,283 s on 16 vCPUs (AMD EPYC)."]}